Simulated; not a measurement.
{"formula": "La5Mg8Ge8", "space_group": "C2/m", "property": "Bader charges", "method": {"name": "r²SCAN, with Bader's analysis of the density", "program": "our DFT code", "known_error": "In our tests on over 100 crystals, our DFT code's and VASP's mean charges of an element differed by 0.01 e in the median, and by about 0.3 e at most, in perchlorates, where our DFT code's match a calculation with all the electrons."}, "notes": ["Sites are numbered by element in the order of the structure's list, and are given only where an element's atoms differ by 0.05 e or more.", "A Bader charge is not an oxidation state: in a salt it's usually smaller, and in an alloy it also counts how the atoms share the space.", "Our own script averages the atoms' charges, and gives any maximum of the density on a bond between two like atoms of a non-metal or metalloid to those atoms.", "Electrons between the atoms, as in an electride, count as an atom's unless the density has a maximum there."], "values": {"mean_charges_e": {"La": 1.43, "Mg": 1.5, "Ge": -2.39}, "charges_of_unlike_sites_e": {"La1": 1.56, "La2": 1.51, "La3": 1.29, "Ge1": -1.76, "Ge2": -2.5, "Ge3": -2.75, "Ge4": -2.56}, "mean_basin_volumes_Å3": {"La": 24.3, "Mg": 7.5, "Ge": 40.9}}, "structure": {"cell": {"a": 16.734, "b": 4.549, "c": 13.379, "beta": 92.28}, "sites": [["La", "2a", 0, 0, 0], ["La", "4i", 0.396, 0, 0.2481], ["La", "4i", 0.4039, 0, 0.564], ["Mg", "4i", 0.0767, 0, 0.2506], ["Mg", "4i", 0.1996, 0, 0.568], ["Mg", "4i", 0.2831, 0, 0.771], ["Mg", "4i", 0.3187, 0, 0.9947], ["Ge", "4i", 0.0355, 0, 0.5877], ["Ge", "4i", 0.1628, 0, 0.893], ["Ge", "4i", 0.2258, 0, 0.3636], ["Ge", "4i", 0.4362, 0, 0.8479]], "relaxed_in": "r²SCAN", "starting_structure": "a guess, made by putting other elements into another crystal's structure, and relaxing or resizing it with learned potentials"}, "ground_state": {"method": "r²SCAN", "program": "our DFT code", "energy_above_hull_meV_per_atom": 1, "magnetic_order": "none"}, "run_times": {"this_property": ["Our DFT code, r²SCAN single point with Bader charges (21 atoms, 180 k-points): 47 s on 16 vCPUs (Intel Xeon)."]}}